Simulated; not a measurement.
{"property": "nucleation of a metal on a surface: a small cluster, flat against heaped", "metal": "Pd", "atoms": 3, "substrate": "monolayer h-BN", "series": ["Pd clusters on monolayer h-BN, by the number of atoms", "Clusters of 3 atoms on monolayer h-BN, by the metal", "Clusters of 3 Pd atoms, by the substrate"], "slab": "It's one free-standing layer. Its cell has 50 atoms.", "method": "Plane-wave PAW DFT in our DFT code, with a dipole correction, a 2×2 k-mesh and 0.03 eV of Gaussian smearing, from which the energies are extrapolated to none. r²SCAN+rVV10 (cutoff 510 eV) chose the structures. PBEsol (510 eV) and rev-vdW-DF2 (510 eV) relaxed those again wherever they give a value, with no wider search. Each of these has its own lattice constant. In our DFT code each final energy had a search for lower electronic states with collinear spins, which doesn't try every magnetic order. There is no spin–orbit, zero-point or thermal term, and no vibrations were calculated. The free atom is in each method's lowest state, which needn't be the real atom's.", "search": "The learned potentials PET-MAD-S v1.6.0 and PET-OMat-S v1.0.0 (with D3) and a third one relaxed 370 random, grown and altered starts, and any that split or came within 4.3 Å of its periodic image was dropped. r²SCAN+rVV10 at 450 eV on a 1×1 k-mesh shifted off Γ began to relax 18 of their low structures, and went on with 8, of which 4 had the full settings. A potential also chose some of the relaxations' steps, but every structure here ends on DFT's own forces (at most 0.06 eV/Å, or 0.08 in the other relaxed methods).", "definitions": "A cluster is heaped if an atom sits on top of others, or stands over 1.2 Å above one and clearly further from the slab, so an upright one counts. Any other is called flat, and can be tilted, puckered or even three-dimensional. Either may be a saddle. One under which a bond of the slab has parted counts apart, as reacted. Reactions, alloying and defects weren't searched for. But for their difference, the energies are of the lower of flat and heaped, and a positive binding is a gain.", "known_errors": "This method missed our own marks against measurements. In r²SCAN+rVV10, dimers' binding on metals had a median error of 47% (0.09 eV; always guessing the measured median gives 34%), too strong in 6 of 14, with the right sign in 10 of 11 changes over 0.1 eV. Lone atoms' binding, nearly all on metals, had a median error of 26% (0.53 eV; always guessing the measured median gives 15%), too strong in 21 of 26, with the right sign in 48 of 62 changes over 0.1 eV. Whether the flat cluster of six is the lower gave the observed wetting in 50 of 59 pairs, and wrongly said 'wets' in 9 and 'does not wet' in 0, while guessing that metals alone are wetted gets 50. No nitride, silica or passivated face was among these. A search of twice the effort from another seed, on 25 random pairs of this sort, ended over 0.1 eV lower for 8 of 129 structures and as much higher for 1 (by at most 1.2 eV, or 11% of that one's binding against free atoms). It found 6 forms that the first hadn't, and missed 3. With a denser mesh (and a metal one layer thicker) or a wider sheet, the binding per atom of 12 clusters of four against free atoms moved by at most 0.09 eV (2%). Heaped less flat moved by at most 0.11 eV (10% of its mean size), but for one case whose new search missed the lowest heap, by 2.0 eV.", "doubts": ["Bulk Pd is magnetic in r²SCAN+rVV10, which the real metal isn't.", "Some of these results are doubtful; see the notes after them."], "energies_eV": {"heaped less flat, for the whole cluster (positive if flat is lower)": {"r²SCAN+rVV10": -0.28, "PBEsol": -0.41, "rev-vdW-DF2": -0.36}, "binding per atom, against lone adatoms": {"r²SCAN+rVV10": 0.61, "PBEsol": 0.6, "rev-vdW-DF2": 0.57}, "binding of the last atom, against a lone adatom": {"r²SCAN+rVV10": 1.3, "PBEsol": 1.25, "rev-vdW-DF2": 1.22}, "energy per atom over the bulk metal": {"r²SCAN+rVV10": 2.54, "PBEsol": 2.49, "rev-vdW-DF2": 2.33}, "binding per atom, against free atoms": {"r²SCAN+rVV10": 1.9, "PBEsol": 1.95, "rev-vdW-DF2": 1.69}}, "agreement_on_the_sign": {"heaped less flat, for the whole cluster (positive if flat is lower)": "all 3 methods agree", "binding per atom, against lone adatoms": "all 3 methods agree"}, "structures_in_r²SCAN+rVV10": {"surface_cell_ang": [[12.5, 0.0], [6.25, 10.82]], "flat": {"shape": "planar", "raised_atoms": 0, "distances_between_neighbours_ang": [2.55, 2.55, 2.55], "each_atom's_nearest_in_the_slab_ang": ["B 2.27", "B 2.27", "B 2.27"], "heights_over_the_clean_slab's_highest_atom_but_H_ang": [2.36, 2.36, 2.36], "largest_move_of_a_slab_atom_but_H_ang": 0.09, "bader_charge_e": 0.07, "atoms'_Hirshfeld_moments_muB": [0.6, 0.6, 0.6], "moment_of_the_cell_muB": 2.0, "highest_filled_and_lowest_empty_level_on_the_mesh_from_the_vacuum_eV": [-4.72, -4.07], "binding_within_the_cluster_lifted_off_and_frozen_eV": 4.15, "binding_of_that_frozen_cluster_to_the_slab_eV": 1.28, "distance_to_its_periodic_image_ang": 9.9, "atoms_from_its_middle_ang": ["Pd 0.01 1.47 0.00", "Pd -1.28 -0.73 0.00", "Pd 1.27 -0.75 0.00"], "nearest_slab_atoms_ang": ["B 0.00 1.44 -2.27", "B -1.25 -0.73 -2.27", "B 1.25 -0.72 -2.27", "N -2.51 0.00 -2.33", "N 1.26 2.17 -2.33", "N 1.25 -2.18 -2.34", "N -1.26 2.17 -2.34", "N 2.52 0.00 -2.34", "N -1.25 -2.18 -2.34", "N 0.00 0.00 -2.42"]}, "heaped": {"shape": "planar", "raised_atoms": 1, "distances_between_neighbours_ang": [2.53, 2.55, 2.55], "each_atom's_nearest_in_the_slab_ang": ["B 4.46", "N 2.22", "N 2.22"], "heights_over_the_clean_slab's_highest_atom_but_H_ang": [4.46, 2.25, 2.25], "largest_move_of_a_slab_atom_but_H_ang": 0.09, "bader_charge_e": 0.01, "atoms'_Hirshfeld_moments_muB": [0.9, 0.5, 0.5], "moment_of_the_cell_muB": 2.0, "highest_filled_and_lowest_empty_level_on_the_mesh_from_the_vacuum_eV": [-4.65, -4.22], "binding_within_the_cluster_lifted_off_and_frozen_eV": 4.18, "binding_of_that_frozen_cluster_to_the_slab_eV": 1.53, "distance_to_its_periodic_image_ang": 10.0, "atoms_from_its_middle_ang": ["Pd 0.03 -0.02 1.48", "Pd 0.62 1.10 -0.74", "Pd -0.65 -1.09 -0.74"], "nearest_slab_atoms_ang": ["N -0.73 -1.03 -2.96", "N 0.53 1.15 -2.96", "B 0.54 -1.76 -2.94", "B 1.79 0.41 -2.94", "B -0.74 0.43 -2.90", "B -1.99 -1.76 -2.96", "B 0.53 2.60 -2.96", "N 0.53 -3.20 -2.99", "N 3.04 1.14 -2.99", "N 1.78 -1.03 -2.99", "N -1.97 -3.20 -2.97", "N 1.78 3.31 -2.97"]}}, "lone_adatom": {"binding_against_the_free_atom_eV": {"r²SCAN+rVV10": 1.29, "PBEsol": 1.36, "rev-vdW-DF2": 1.13}, "in_r²SCAN+rVV10": {"each_atom's_nearest_in_the_slab_ang": ["N 2.12"], "heights_over_the_clean_slab's_highest_atom_but_H_ang": [2.14], "largest_move_of_a_slab_atom_but_H_ang": 0.08, "bader_charge_e": 0.06, "atoms'_Hirshfeld_moments_muB": [0.0], "moment_of_the_cell_muB": 0.0, "highest_filled_and_lowest_empty_level_on_the_mesh_from_the_vacuum_eV": [-4.57, -2.39]}}, "free_atom's_unpaired_electrons": {"r²SCAN+rVV10": 0.0, "PBEsol": 0.0, "rev-vdW-DF2": 0.0, "HSE06+D3(BJ)": 0.0, "r²SCAN+rVV10 in VASP": 0.0}, "bulk_metal_cohesive_energy_eV": {"r²SCAN+rVV10": 4.44, "PBEsol": 4.44, "rev-vdW-DF2": 4.02}, "clean_slab_in_r²SCAN+rVV10": {"band_edges_from_the_vacuum_on_a_3x3_mesh_through_Gamma_eV": [-6.04, -0.84]}, "other_runs": "Those of the lone adatom, the clean slab and the other references are in this pair's record of two atoms, and each smaller cluster's in its own.", "notes_on_the_results": {"doubts": ["The program questioned the state or energy of the heaped cluster of 2 in rev-vdW-DF2 (reoriented_spins)."]}, "run_times": ["relaxations with a learned potential, and not DFT, 4 runs (53 atoms): 1 to 8 s each on one shared H100.", "search for a cluster's structures on the learned potential PET-MAD-S v1.6.0 (53 atoms): 156 s on 8 vCPUs (Intel Xeon).", "search for a cluster's structures on the learned potential PET-OMat-S v1.0.0 (53 atoms): 221 s on 8 vCPUs (Intel Xeon).", "r²SCAN+rVV10 points of a first look at a cluster, in our DFT code, 7 runs (53 atoms): 83 to 217 s each on 8 vCPUs (AMD EPYC, AMD EPYC 9755, Intel Xeon).", "r²SCAN+rVV10 points of a first look at a cluster (first steps chosen on PET-MAD-S v1.6.0, corrected to them), in our DFT code, 6 runs (53 atoms): 72 to 255 s each on 8 vCPUs (AMD EPYC 9755, Intel Xeon).", "r²SCAN+rVV10 points of a first look at a cluster (first steps chosen on PET-OMat-S v1.0.0, corrected to them), in our DFT code, 5 runs (53 atoms): 57 to 414 s each on 8 vCPUs (AMD EPYC, Intel Xeon).", "r²SCAN+rVV10 points that relax a cluster (first steps chosen on PET-OMat-S v1.0.0, corrected to them), in our DFT code, 3 runs (53 atoms): 75 to 532 s each on 8 vCPUs (AMD EPYC, AMD EPYC 9755, Intel Xeon).", "r²SCAN+rVV10 points that relax a cluster (first steps chosen on PET-MAD-S v1.6.0, corrected to them), in our DFT code, 3 runs (53 atoms): 51 to 84 s each on 8 vCPUs (AMD EPYC, Intel Xeon).", "r²SCAN+rVV10 points that relax a cluster, in our DFT code, 2 runs (53 atoms): 107 to 160 s each on 8 vCPUs (Intel Xeon).", "r²SCAN+rVV10 points that relax a cluster, with the search for lower states (first steps chosen on PET-MAD-S v1.6.0, corrected to them), in our DFT code, 2 runs (53 atoms): 315 to 399 s each on 16 vCPUs (Intel Xeon, Intel Xeon 6975P-C).", "r²SCAN+rVV10 points that relax a cluster, with the search for lower states (first steps chosen on PET-OMat-S v1.0.0, corrected to them), in our DFT code, 2 runs (53 atoms): 176 to 474 s each on 16 vCPUs (Intel Xeon 6975P-C).", "PBEsol points that relax a cluster, with the search for lower states (first steps chosen on PET-MAD-S v1.6.0, corrected to them), in our DFT code (53 atoms): 117 s on 16 vCPUs (Intel Xeon).", "rev-vdW-DF2 points that relax a cluster, with the search for lower states (first steps chosen on PET-MAD-S v1.6.0, corrected to them), in our DFT code (53 atoms): 281 s on 16 vCPUs (Intel Xeon).", "r²SCAN+rVV10 single points of a cluster lifted off its slab, with the search for lower states, in our DFT code, 2 runs (3 atoms): 565 to 775 s each on 8 vCPUs (AMD EPYC 9755, Intel Xeon).", "PBEsol points that relax a cluster, with the search for lower states (first steps chosen on PET-OMat-S v1.0.0, corrected to them), in our DFT code (53 atoms): 344 s on 16 vCPUs (AMD EPYC 9755).", "rev-vdW-DF2 points that relax a cluster, with the search for lower states (first steps chosen on PET-OMat-S v1.0.0, corrected to them), in our DFT code (53 atoms): 423 s on 16 vCPUs (Intel Xeon)."]}